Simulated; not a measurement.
{"film": "amorphous In–Ga oxide (In:Ga = 1:2)", "defect": "one added Cl", "series": "Added Cl atoms in amorphous In–Ga oxide (In:Ga = 1:2), from site to site", "method": "Plane-wave PAW DFT in our DFT code, at the one k-point (¼, ¼, ¼) and at the film's own fixed lattice. r²SCAN found the structures, with the middle of a smooth cutoff at 330 eV in the searches and then at 540 eV. HSE06, DD-PBE0 and HISS are single points at those structures, at 510 eV. DD-PBE0 has 1/ε∞ = 0.284 of exact exchange, by the film's calculated ε∞, and HISS is a double range-separated hybrid. An even number of electrons was relaxed without spin, and then tested for a lower magnetic state in r²SCAN, but not in the hybrids. \"HSE06, relaxed\" is no single point, but has each structure converged again in HSE06. At each charge DFT relaxed starting structures about the site. Where a first round of those gave a form of the wanted sort, with an even number of electrons, a learned potential proposed more. The lowest form of that sort was taken, which needn't be the lowest in the cell. Where hops were searched, it then settled, step by step, into any lower minimum that it reaches with its charge kept, either over less than 0.2 eV or, if that minimum is no hop away, by a way no higher than its lowest hop. The film wasn't annealed about it. Only the ion Cl⁻ was searched, between the film's atoms or in the place of an O that it pushes out. The first starts lay within about 3.5 Å of the chosen O, and were followed wherever they relaxed to. A hop moves the defect by over 1.5 Å, or changes which anions are bonded to each other. It keeps its charge all the way, and in r²SCAN has a barrier back of at least 0.15 eV. Ways on which the charge leaves for a band weren't aimed at, and don't count. A move of under 2.5 Å counts only if the ion both loses a metal and gains one. Changing places with an O was hardly searched. A hop may only cross the void that it's in, and leaving that can take several times as much, so the lowest doesn't show how mobile it is. A hop's barrier is r²SCAN's highest saddle over the start, with no zero-point energy or correction for images. Where it has several, those within 0.1 eV of that one were tested too, and some lower ones, as where its prefactor is large. Its rate adds the waiting time over any of them that lengthens the wait by a quarter or more in some method. An untested one may still be the slowest. A rate is along that one way, and counts no time in any minimum but the start. A hop's end may fall further. A single hop may be undone, so these aren't the activation energies of diffusion. Climbing-image nudged elastic bands (NEBs) ran towards the likeliest neighbouring minima. A saddle was sought at each hump, and any that converged was relaxed down both sides, until saddles, or NEBs with no hump, joined the two ends, or a few rounds had run. The lowest hops found are given, with each sort of end in turn. Rates are from harmonic transition-state theory with quantum modes and no thermal expansion, times Skodje and Truhlar's tunnelling factor for a parabolic barrier. A prefactor is one saddle's rate divided by exp(−barrier/kT), so it includes the zero-point energy, which the barrier leaves out. Every method's rate has r²SCAN's prefactor, in which any other mode within 15 cm⁻¹ of zero counts as 15. The modes are the whole cell's, at the lower cutoff. Structures and charges are r²SCAN's. A way that was still unjoined after a few rounds of NEBs was dropped, unless those put it under every joined hop, in which case more were run. In, Ga and Zn count as bonded to O, F or N within 2.65, 2.35 and 2.5 Å, and to Cl within 0.35 more. Two anions are bonded within 2.1 Å, or 2.3 with Cl. A metal's count of O leaves out an added O₂. Its bond to O is broken or made if it passes that length by 0.15 Å on both sides.", "film's_making": "The film is modelled by 8 cubic, periodic and stoichiometric cells of 180 atoms, with no surface and no hydrogen of their own. A learned potential cooled each from a melt, at 10 K/ps from 1,900 to 700 K, at no pressure. r²SCAN relaxed the cells to zero pressure, though a cube keeps a shear stress of about 1 GPa, and aged them: it put a vacancy (neutral, and +2) or a proton at each O, or a hydride beside each metal atom, relaxed, undid that and relaxed again, and kept any form that was over 0.04 eV lower with no O–O or metal–metal bond. A wider search can still find lower ones. A sputtered or ALD film isn't made so, and its structure may differ.", "known_errors": "At 14 sites of seven such defects in two compositions, r²SCAN's search was repeated with about twice the starts and paths. Two, of F and Cl in an O's place, found lower starts and hadn't ended. Of the others' 14 lowest barriers, eight stayed within 0.05 eV, and six fell, by 3 to 23%, so a lower hop is often missed. Converged again in cells four times as large, in r²SCAN at the lower cutoff, 13 barriers moved by 0.06 eV (root mean square; 4% of their mean), and one of them by about 20%. Another, which moves 26 atoms, didn't converge there. At the same structures, 94 r²SCAN barriers, none of them O₂'s, differed in VASP by 0.05 eV (root mean square; 4% of their mean), and the oxide ion's by 9%. Against the RPA at the same structures, 131 barriers of F, Cl, N₂ and the oxide ion differed by 8% in r²SCAN, 4% in HSE06, 5% in DD-PBE0 and 14% in HISS (root mean squares, over their mean of 1.3 eV). These defects' prefactors weren't tested, and nor was the harmonic approximation.", "lab_check": "We know of no measured barrier or rate that is surely this defect's, so these values are unchecked.", "cell": {"atoms": "In24 Ga48 O108", "side_Å": 13.1, "film's_density_g/cm³": 5.82}, "site": "cell 2, site 166, an O that was chosen at random, apart from its cell's others", "charges": [{"charge": "−1", "start": {"it_is": "a chloride ion", "its_anions": [{"atom": "Cl", "its_metals_(and_how_many_O_each_has)": "In at 2.50 Å (5 O), In at 2.77 Å (5 O)", "Bader_charge_e": -0.66}]}, "search": "42 relaxations at neighbouring places, 39 NEBs and 29 saddles, some of which may be the same", "hops": [{"hop": "Cl moves to another place", "its_move_Å": 4.11, "its_metals": {"kept": "none", "lost": "In2", "gained": "InGa2"}, "saddles_on_the_way": 2, "film's_change": {"furthest_move": "Cl by 4.11 Å", "move_over_0.5_Å": "1 Cl, 8 O and 1 In", "bonds_broken": "1 In–O and 3 Ga–O", "bonds_made": "3 Ga–O"}, "saddle": {"its_unstable_mode_moves_most": "O", "its_anions": [{"atom": "Cl", "its_metals_(and_how_many_O_each_has)": "Ga at 2.21 Å (4 O), In at 2.79 Å (4 O)", "Bader_charge_e": -0.64}], "moving_O's_metals": "Ga at 1.80 Å (4 O), Ga at 1.86 Å (4 O), Ga at 1.94 Å (5 O)", "atoms_within_3.5_Å_of_the_moving_O_xyz": "O 0.00 0.00 0.00; Ga 0.14 0.12 1.79; Ga 0.13 0.69 -1.73; Ga -0.67 -1.81 -0.18; O -0.48 -1.09 -2.07; O 0.12 -1.85 1.61; Cl -0.54 2.64 -0.91; O 1.91 0.50 -2.16; O -1.35 0.81 2.63; O 0.70 2.48 1.74; O -2.51 -1.93 -0.01; Ga 2.80 -0.91 -1.39; O 1.61 0.28 2.91; O 3.22 -1.15 0.38", "imaginary_wavenumber_cm⁻¹": 59}, "end": {"it_is": "a chloride ion", "its_anions": [{"atom": "Cl", "its_metals_(and_how_many_O_each_has)": "Ga at 2.35 Å (4 O), In at 2.50 Å (4 O), Ga at 2.57 Å (5 O)", "Bader_charge_e": -0.67}]}, "end_over_the_start_eV": {"r²SCAN": 1.37, "HSE06": 1.25, "DD-PBE0": 1.21, "HISS": 1.13, "HSE06, relaxed": 1.24}, "barrier_eV": {"r²SCAN": 1.76, "HSE06": 1.64, "DD-PBE0": 1.6, "HISS": 1.51, "HSE06, relaxed": 1.62}, "barrier's_range_across_methods": {"eV": 0.25, "percent_of_their_mean": 15}, "zero-point_change_eV": 0.06, "rates": {"100 °C": {"prefactor_THz": 2.7, "log10_of_the_rate_per_second": {"r²SCAN": -11.4, "HSE06": -9.7, "DD-PBE0": -9.2, "HISS": -8.0, "HSE06, relaxed": -9.5}, "range_in_decades": 3.4}, "250 °C": {"prefactor_THz": 3.9, "log10_of_the_rate_per_second": {"r²SCAN": -4.4, "HSE06": -3.2, "DD-PBE0": -2.8, "HISS": -2.0, "HSE06, relaxed": -3.0}, "range_in_decades": 2.4}, "400 °C": {"prefactor_THz": 4.5, "log10_of_the_rate_per_second": {"r²SCAN": -0.5, "HSE06": 0.4, "DD-PBE0": 0.7, "HISS": 1.3, "HSE06, relaxed": 0.5}, "range_in_decades": 1.9}}}, {"hop": "Cl moves to another place", "its_move_Å": 1.95, "its_metals": {"kept": "In", "lost": "In", "gained": "In"}, "saddles_on_the_way": 3, "film's_change": {"furthest_move": "O by 2.58 Å", "move_over_0.5_Å": "6 O, 1 Cl and 2 In", "bonds_broken": "5 In–O and 3 Ga–O", "bonds_made": "2 In–O and 3 Ga–O"}, "saddle": {"its_unstable_mode_moves_most": "O", "its_anions": [{"atom": "Cl", "its_metals_(and_how_many_O_each_has)": "In at 2.40 Å (4 O), Ga at 2.52 Å (4 O)", "Bader_charge_e": -0.66}], "moving_O's_metals": "Ga at 1.87 Å (5 O), In at 1.96 Å (4 O)", "atoms_within_3.5_Å_of_the_moving_O_xyz": "O 0.00 0.00 0.00; Ga -1.37 1.11 0.63; In -0.20 0.08 -1.95; O -0.56 1.17 2.27; O -2.65 0.40 -0.54; O -1.26 2.72 -0.40; Cl 2.87 0.74 -0.66; O 2.10 -0.09 2.27; In 2.31 1.78 1.43; O -1.78 -2.74 -0.38; Ga -2.99 -1.35 -0.67; O -0.03 2.11 -2.62; Ga -0.56 -3.20 0.97; Ga 0.47 3.24 -1.12", "imaginary_wavenumber_cm⁻¹": 89}, "end": {"it_is": "a chloride ion", "its_anions": [{"atom": "Cl", "its_metals_(and_how_many_O_each_has)": "In at 2.51 Å (4 O), In at 2.53 Å (4 O)", "Bader_charge_e": -0.64}]}, "end_over_the_start_eV": {"r²SCAN": 0.93, "HSE06": 0.96, "DD-PBE0": 0.98, "HISS": 1.08, "HSE06, relaxed": 0.92}, "barrier_eV": {"r²SCAN": 1.97, "HSE06": 1.9, "DD-PBE0": 1.89, "HISS": 1.87, "HSE06, relaxed": 1.89}, "barrier's_range_across_methods": {"eV": 0.1, "percent_of_their_mean": 6}, "zero-point_change_eV": 0.01, "rates": {"100 °C": {"prefactor_THz": 31.0, "log10_of_the_rate_per_second": {"r²SCAN": -13.1, "HSE06": -12.2, "DD-PBE0": -12.1, "HISS": -11.7, "HSE06, relaxed": -12.0}, "range_in_decades": 1.4}, "250 °C": {"prefactor_THz": 39.0, "log10_of_the_rate_per_second": {"r²SCAN": -5.4, "HSE06": -4.7, "DD-PBE0": -4.6, "HISS": -4.4, "HSE06, relaxed": -4.6}, "range_in_decades": 1.0}, "400 °C": {"prefactor_THz": 43.0, "log10_of_the_rate_per_second": {"r²SCAN": -1.1, "HSE06": -0.6, "DD-PBE0": -0.5, "HISS": -0.3, "HSE06, relaxed": -0.5}, "range_in_decades": 0.8}}}], "barriers_of_the_other_hops_that_were_found,_in_r²SCAN_at_the_lower_cutoff_eV": [2.2, 2.27, 2.3, 2.45], "notes": ["While its hops were searched, it settled 0.10 eV under the first search's lowest form, in r²SCAN, and they start from there."]}], "note_on_the_runs": "A run of rough relaxations has up to four, with the time of all and the steps of the longest.", "run_times": ["rough r²SCAN relaxations of a search, in our DFT code, 12 runs (181 atoms): 191 to 1,088 s each on 4 vCPUs (AMD EPYC, AMD EPYC 9755, Intel Xeon).", "rough r²SCAN bands, with their saddles and descents, in our DFT code, 39 runs (181 atoms): 259 to 6,010 s each on 4 vCPUs (AMD EPYC, AMD EPYC 9755, Intel Xeon).", "r²SCAN saddle search and single point, in our DFT code, 2 runs (181 atoms): 310 to 329 s each on 8 vCPUs (AMD EPYC 9755).", "single points in HSE06, DD-PBE0, HISS, with the search for lower states, in our DFT code, 4 runs (181 atoms): 39 to 62 s each on one H100.", "HSE06 saddle search and single point, in our DFT code, 2 runs (181 atoms): 33 to 36 s each on one H100.", "r²SCAN relaxation and single point, in our DFT code, 2 runs (181 atoms): 229 to 255 s each on 8 vCPUs (AMD EPYC, Intel Xeon).", "HSE06 relaxation and single point, in our DFT code, 2 runs (181 atoms): 26 to 28 s each on one H100.", "the whole cell's rough r²SCAN force constants, by finite differences, in our DFT code, 3 runs (181 atoms): 206 to 235 s each on one H100."]}